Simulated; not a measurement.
{"series": "Ideal strengths of bixbyite-type In2O3", "what_changes": "the load", "about": "These values are gathered from the members' own records, and the series may have further members that aren't given here. A pair of members is compared in the methods that have both. The methods disagree on it if two put it in opposite orders, each by more than any stated margin, and it's otherwise too close to tell if one is within that margin. Signs are counted likewise. A percentage is null where the mean size is within the margin. Agreement between methods doesn't show that they're right.", "quantities": [{"quantity": "the peak stress, in GPa", "methods_and_checks": [{"for": ["tension along [1 0 0]", "tension along [1 1 0]", "tension along [1 1 1]"], "about": "The ideal strength is the first peak of the true stress against the engineering strain, along a path that keeps the cell's periodicity and the symmetry that the load leaves. It is an upper bound for a crystal with no defects, and real ones usually fail far below it. Each functional followed its own path in VASP 6.6.1 (a patched build), but any value of HSE06's is an estimate from a single point. On the cases calculated so far, the main method missed its check against published measurements, most of them taken from abstracts or at second hand: the limit in tension should be at least the strength of the best whiskers, nanowires and sheets, and was 2.4 times that at the median of 31 axes. But it was over 10% below in 5, mostly fcc metals along [1 1 0], whose measurements are themselves doubtful. Over all, the order was right in 84% of the pairs whose measurements differ by over 30%."}, {"for": ["shear on (0 1 1) along [1 -1 1]", "shear on (0 1 1) along [1 0 0]", "shear on (0 1 1) along [1 1 -1]"], "about": "The ideal strength is the first peak of the true stress against the engineering strain, along a path that keeps the cell's periodicity and the symmetry that the load leaves. It is an upper bound for a crystal with no defects, and real ones usually fail far below it. Each functional followed its own path in VASP 6.6.1 (a patched build), but any value of HSE06's is an estimate from a single point. On the cases calculated so far, the main method missed its check against published measurements, most of them taken from abstracts or at second hand: a crystal's lowest limit in shear differed from the stress at an indenter's first pop-in by 38% (1.9 GPa) at the median of 22 crystals, and was the higher in 12, and the order was right in 83% of the pairs whose measurements differ by over 30%."}], "members": [{"member": "tension along [1 0 0]", "note": "In r²SCAN the path becomes unstable at about 16.9% strain and 30.8 GPa, which is 97% of its highest stress, by a soft phonon at Γ. Beyond that the crystal would leave this path. It may fail there, or turn into a less symmetric form that carries more, which wasn't followed.", "r2SCAN": 31.7, "PBEsol": 29.7, "RPBE": 23.4, "HSE06": 31.7}, {"member": "tension along [1 1 0]", "r2SCAN": 16.6, "PBEsol": 15.7, "RPBE": 11.7, "HSE06": 16.1}, {"member": "tension along [1 1 1]", "note": "r²SCAN gave no test of stability. Its run crashed, or ran out of time or memory.", "r2SCAN": 14.8, "PBEsol": 13.9, "RPBE": 9.89, "HSE06": 13.8}, {"member": "shear on (0 1 1) along [1 -1 1]", "r2SCAN": 12.6, "PBEsol": 11.9, "RPBE": 9.74, "HSE06": 12.5}, {"member": "shear on (0 1 1) along [1 0 0]", "r2SCAN": 13.1, "PBEsol": 12.1, "RPBE": 8.65, "HSE06": 12.2}, {"member": "shear on (0 1 1) along [1 1 -1]", "r2SCAN": 12.6, "PBEsol": 11.9, "RPBE": 9.77, "HSE06": 12.5}], "agreement": {"margin": 0.2, "all methods": {"on_each_member's_sign": {"agree": 6, "disagree": 0}, "on_each_pair's_order": {"agree": 10, "disagree": 2, "too_close_to_tell": 3}}, "PBEsol against r2SCAN": {"on_each_member's_sign": {"agree": 6, "disagree": 0}, "on_each_pair's_order": {"agree": 12, "disagree": 0, "too_close_to_tell": 3}, "mean_difference": -1.03, "mean_absolute_difference_as_percent_of_the_mean_size": 6.1, "mean_absolute_difference_in_changes_between_members_as_percent_of_their_mean_size": 6.8}, "RPBE against r2SCAN": {"on_each_member's_sign": {"agree": 6, "disagree": 0}, "on_each_pair's_order": {"agree": 10, "disagree": 2, "too_close_to_tell": 3}, "mean_difference": -4.71, "mean_absolute_difference_as_percent_of_the_mean_size": 27.9, "mean_absolute_difference_in_changes_between_members_as_percent_of_their_mean_size": 31.1}, "HSE06 against r2SCAN": {"on_each_member's_sign": {"agree": 6, "disagree": 0}, "on_each_pair's_order": {"agree": 12, "disagree": 2, "too_close_to_tell": 1}, "mean_difference": -0.433, "mean_absolute_difference_as_percent_of_the_mean_size": 2.6, "mean_absolute_difference_in_changes_between_members_as_percent_of_their_mean_size": 7.1}}}, {"quantity": "the strain at the peak, in per cent", "methods_and_checks": [{"for": ["tension along [1 0 0]", "tension along [1 1 0]", "tension along [1 1 1]"], "about": "The ideal strength is the first peak of the true stress against the engineering strain, along a path that keeps the cell's periodicity and the symmetry that the load leaves. It is an upper bound for a crystal with no defects, and real ones usually fail far below it. Each functional followed its own path in VASP 6.6.1 (a patched build), but any value of HSE06's is an estimate from a single point. On the cases calculated so far, the main method missed its check against published measurements, most of them taken from abstracts or at second hand: the limit in tension should be at least the strength of the best whiskers, nanowires and sheets, and was 2.4 times that at the median of 31 axes. But it was over 10% below in 5, mostly fcc metals along [1 1 0], whose measurements are themselves doubtful. Over all, the order was right in 84% of the pairs whose measurements differ by over 30%."}, {"for": ["shear on (0 1 1) along [1 -1 1]", "shear on (0 1 1) along [1 0 0]", "shear on (0 1 1) along [1 1 -1]"], "about": "The ideal strength is the first peak of the true stress against the engineering strain, along a path that keeps the cell's periodicity and the symmetry that the load leaves. It is an upper bound for a crystal with no defects, and real ones usually fail far below it. Each functional followed its own path in VASP 6.6.1 (a patched build), but any value of HSE06's is an estimate from a single point. On the cases calculated so far, the main method missed its check against published measurements, most of them taken from abstracts or at second hand: a crystal's lowest limit in shear differed from the stress at an indenter's first pop-in by 38% (1.9 GPa) at the median of 22 crystals, and was the higher in 12, and the order was right in 83% of the pairs whose measurements differ by over 30%."}], "members": [{"member": "tension along [1 0 0]", "note": "In r²SCAN the path becomes unstable at about 16.9% strain and 30.8 GPa, which is 97% of its highest stress, by a soft phonon at Γ. Beyond that the crystal would leave this path. It may fail there, or turn into a less symmetric form that carries more, which wasn't followed.", "r2SCAN": 19.0, "PBEsol": 19.0, "RPBE": 17.5}, {"member": "tension along [1 1 0]", "r2SCAN": 15.0, "PBEsol": 15.0, "RPBE": 13.8}, {"member": "tension along [1 1 1]", "note": "r²SCAN gave no test of stability. Its run crashed, or ran out of time or memory.", "r2SCAN": 13.3, "PBEsol": 12.5, "RPBE": 11.1}, {"member": "shear on (0 1 1) along [1 -1 1]", "r2SCAN": 24.5, "PBEsol": 24.5, "RPBE": 22.0}, {"member": "shear on (0 1 1) along [1 0 0]", "r2SCAN": 24.5, "PBEsol": 24.5, "RPBE": 21.0}, {"member": "shear on (0 1 1) along [1 1 -1]", "r2SCAN": 24.5, "PBEsol": 26.2, "RPBE": 22.8}], "agreement": {"margin": 2.0, "all methods": {"on_each_member's_sign": {"agree": 6, "disagree": 0}, "on_each_pair's_order": {"agree": 11, "disagree": 0, "too_close_to_tell": 4}}, "PBEsol against r2SCAN": {"on_each_member's_sign": {"agree": 6, "disagree": 0}, "on_each_pair's_order": {"agree": 11, "disagree": 0, "too_close_to_tell": 4}, "mean_difference": 0.15, "mean_absolute_difference_as_percent_of_the_mean_size": 2.1, "mean_absolute_difference_in_changes_between_members_as_percent_of_their_mean_size": 13.9}, "RPBE against r2SCAN": {"on_each_member's_sign": {"agree": 6, "disagree": 0}, "on_each_pair's_order": {"agree": 11, "disagree": 0, "too_close_to_tell": 4}, "mean_difference": -2.1, "mean_absolute_difference_as_percent_of_the_mean_size": 10.4, "mean_absolute_difference_in_changes_between_members_as_percent_of_their_mean_size": 16.7}}}]}